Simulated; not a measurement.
{"formula": "Ra3Bi2MgO9", "space_group": "P-3m1", "property": "orbital make-up of the electronic states", "method": {"name": "r²SCAN, with Löwdin's projections of the states", "program": "our DFT code", "known_error": "In our tests on 61 crystals, our DFT code and VASP agreed within 0.05 eV on a centre and 1 point on a share nine times in ten, but another choice of orbitals often changes a share by 10 to 60% of itself, and typically moves a centre by 0.1 eV, or by 0.3 for an early metal's d and 0.7 for a metal's p."}, "notes": ["Our DFT code projects the states on free atoms' orbitals, made orthogonal by Löwdin's method, and our own script averages over energy, so counts and shares are approximate.", "A shell's centre is the mean energy of the middle 80% of its filled states, over all its element's atoms, and its marks are the means around their 10% and 90% points. Its count includes its share of the bonds, so a formally empty shell has one too.", "What a shell has below the lowest energy that is counted, as in the 2s bands of N, O and F, is left out, so its count can be short.", "Energies are from the Fermi level, and states are counted down to −12 eV, or −17 for Bi 6s. A shell may have gaps between its marks, so its centre is a mean and needn't be a level. Weight in a distant band can pull a mark far out, and the centre too.", "Densities of states are of both spins, and are converged to about 5%, except beside narrow peaks and in dips. Those at the Fermi level are averaged over about 0.1 eV, so beside a steep edge they take in its tail.", "The rest of the states lies in shells that aren't named, such as most elements' outer s, or in no orbital, as between the atoms. Most metals' empty p shells aren't projected on, so their neighbours' counts and shares take in part of that weight.", "The empty d shell of Ra is projected on for the shares, and not for the counts.", "The d shell of Ra is wide enough to take in part of the neighbours' states, so its weight at the Fermi level can be too high.", "These states are calculated without spin–orbit coupling, which would split Bi 6p.", "The remaining notes are on the crystal's structure and ground state.", "Nearly all the compounds of Ra from which the hull is built are copies of like elements' compounds, so a missing competing phase is likelier than usual."], "caution": "The crystal's structure or ground state is in some doubt; see the notes after the results.", "values": {"filled_shells": {"Bi 6s": {"electrons_per_atom": 1.0, "centre_eV": -8.61, "lower_mark_eV": -9.8, "upper_mark_eV": -7.0}, "Bi 6p": {"electrons_per_atom": 1.1, "centre_eV": -3.76, "lower_mark_eV": -6.5, "upper_mark_eV": -2.0}, "O 2p": {"electrons_per_atom": 5.2, "centre_eV": -1.46, "lower_mark_eV": -4.6, "upper_mark_eV": -0.3}}, "states_at_the_fermi_level_per_eV_per_atom": null, "mean_states_per_eV_per_atom_in_ranges_from_the_fermi_level": {"−1.5 to 0 eV": 1.37, "−0.3 to 0 eV": 1.07, "0 to 0.3 eV": 0.007, "0 to 1.5 eV": 0.027}, "shares_at_the_fermi_level_percent": {"O 2p": 96, "Ra 6d": 1, "the rest": 2}, "states_at_the_fermi_level_per_eV_per_atom_of_its_element": null}, "structure": {"cell": {"a": 6.013, "c": 7.377}, "sites": [["Ra", "1a", 0, 0, 0], ["Ra", "2d", "1/3", "2/3", 0.3392], ["Bi", "2d", "1/3", "2/3", 0.8216], ["Mg", "1b", 0, 0, 0.5], ["O", "3e", 0.5, 0, 0], ["O", "6i", 0.1669, 0.8331, 0.6691]], "relaxed_in": "r²SCAN", "starting_structure": "a guess, made by putting other elements into another crystal's structure, with its cell estimated from like compounds, by learned potentials and a fit to DFT's volumes"}, "ground_state": {"method": "r²SCAN", "program": "our DFT code", "energy_above_hull_meV_per_atom": 0, "magnetic_order": "none"}, "notes_on_the_results": {"notes": ["No value is given for the states at the Fermi level, since the states vary too steeply with energy there for an average to describe them.", "Within 1.5 eV of the Fermi level the density of states, per eV and atom and averaged over about 0.1 eV, is highest (1.90) at −1.20 eV. It stays above half of that from −1.53 to −0.12 eV, which reaches beyond those 1.5 eV. Within 1.5 eV of the Fermi level it is lowest (0.009) at +0.20 eV.", "The remaining notes are on the crystal's structure and ground state.", "The ground state's bands, in r²SCAN, touch or overlap only slightly, and that functional can close a real gap."]}, "run_times": {"this_property": ["Our DFT code, r²SCAN single point with density of states, 2 runs (15 atoms, 245 k-points, 1,521-point k-mesh for the density of states): 15 to 52 s each on 16 vCPUs.", "Of these, the runs added for the analysis of the shells (methods run: r²SCAN) used 14 vCPU-minutes.", "Of these, the runs added for the analysis of the Fermi level (methods run: r²SCAN) used 4.0 vCPU-minutes.", "A calculation may also rest on runs that weren't added for it."]}}